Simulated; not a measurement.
{"formula": "Li2Ba2US5", "space_group": "C2/m", "property": "phonon spectrum", "method": {"name": "harmonic phonons by finite displacements in r²SCAN", "program": "The DFT code for the forces and phonopy 4.13 for the interpolation, with our own scripts for the force constants and sums", "known_error": "In our tests of r²SCAN on magnetic insulators, mostly with a U, the highest optical frequency at Γ, without any longitudinal shift, was typically 1% from the measured one and at worst 35% (17 crystals), and the entropy, which lacks the spins' part, up to 22% too low (4)."}, "notes": ["The force constants are from frozen waves at 6 distinct wavevectors, on a superlattice that is at least 8 Å across.", "The LO–TO splitting is from Born charges and ε∞ found by perturbation theory with PBEsol+U, on the crystal as relaxed in PBEsol+U, with a U of 4 eV on uranium, so the longitudinal modes and the highest frequency are less sure than the rest.", "The optical frequencies at Γ are without the shift of the longitudinal modes.", "On a superlattice under 10 Å across the displacements may be off by 5% or more, since it has few of the long waves on which they rest.", "The sums over the modes are given whether or not the crystal survives to each temperature, and leave out anharmonicity, thermal expansion and the spins' part.", "An instability between the calculated wavevectors could be missed, as could a weak one to a uniform strain.", "The Debye temperature is that of a Debye spectrum with the same mean frequency, and can lie far from the usual one, which rests on the sound waves.", "The dispersion's lines are in the reciprocal axes of the conventional cell, and run from Γ up to the wave that doubles the primitive cell. A point with * is interpolated, which is least sure for the lowest branches, and can make a real mode imaginary. At ζ = 0 the longitudinal modes have their shift for that direction. On a superlattice under 10 Å across, a low mode with * can be off by half or more, as one was in our test of HfVGe.", "Wavevectors q are in the reciprocal axes of the conventional cell.", "The vibrations are calculated without spin–orbit coupling, which can shift them with such heavy atoms.", "The remaining notes are on the crystal's structure and ground state.", "A partly filled 5f shell has several states in r²SCAN, and a calculation can end in one that is up to 0.1 eV per atom above the lowest, with another gap and another ranking of the magnetic orders.", "The ground state's moments on uranium are the spins alone, without the orbital moments that spin–orbit coupling brings. The real moments on uranium, and their order, may be quite different, or they may vanish.", "r²SCAN puts the filled 5f levels of uranium too high and the empty ones too low, so the real gap may be much wider than r²SCAN's.", "With spin–orbit coupling a gap in r²SCAN is usually too narrow, so it needn't be nearer the real one than the gap without.", "r²SCAN can choose the wrong magnetic order, or give one to a crystal that really has none."], "caution": "The crystal's structure or ground state is in some doubt; see the notes after the results.", "structure": {"cell": {"a": 13.725, "b": 4.187, "c": 9.732, "beta": 118.3}, "sites": [["Li", "4i", 0.4287, 0, 0.6754], ["Ba", "4i", 0.1712, 0, 0.7167], ["U", "2a", 0, 0, 0], ["S", "2d", 0, 0.5, 0.5], ["S", "4i", 0.1543, 0, 0.2969], ["S", "4i", 0.395, 0, 0.0651]], "relaxed_in": "r²SCAN", "starting_structure": "a guess, made by putting other elements into another crystal's structure, and relaxing or resizing it with learned potentials"}, "values": {"has_imaginary_modes": false, "highest_frequency_cm-1": 473, "optical_frequencies_at_gamma_cm-1": [56, 68, 72, 77, 90, 107, 142, 145, 156, 158, 179, 180, 186, 190, 198, 199, 216, 223, 237, 259, 277, 288, 328, 350, 351, 434, 452], "highest_longitudinal_frequency_at_gamma_cm-1": 473, "frequencies_at_zone_boundary_cm-1": {"q = (0, 0, 1/2)": [27, 42, 48, 54, 54, 72, 81, 82, 111, 132, 151, 160, 163, 163, 184, 185, 188, 194, 217, 221, 225, 240, 261, 282, 318, 341, 348, 352, 435, 464], "q = (1, 0, 1/2)": [42, 49, 51, 57, 59, 77, 79, 82, 113, 133, 148, 157, 161, 163, 169, 188, 189, 199, 204, 225, 233, 245, 252, 279, 301, 326, 349, 352, 445, 461], "q = (1, 0, 0)": [44, 45, 51, 59, 65, 67, 75, 86, 112, 141, 150, 151, 156, 159, 177, 186, 191, 201, 206, 217, 228, 241, 265, 272, 311, 335, 350, 352, 442, 455], "q = (1/2, 1/2, 1/2)": [54, 61, 72, 79, 82, 85, 98, 114, 116, 157, 160, 161, 166, 170, 202, 204, 206, 224, 225, 225, 228, 232, 255, 280, 290, 291, 364, 365, 422, 442], "q = (1/2, 1/2, 0)": [60, 61, 72, 80, 81, 83, 95, 110, 124, 153, 160, 164, 166, 175, 198, 206, 212, 213, 214, 225, 231, 244, 254, 282, 287, 293, 361, 368, 422, 442]}, "dispersion_cm-1": {"(ζ, 0, 0)": {"ζ = 0": [0, 0, 0, 56, 68, 72, 77, 93, 107, 145, 156, 158, 160, 180, 185, 186, 190, 199, 199, 217, 223, 249, 259, 277, 328, 330, 350, 351, 434, 455], "ζ = 1/2*": [29, 34, 48, 59, 61, 69, 79, 80, 111, 143, 152, 156, 158, 169, 180, 186, 191, 201, 204, 214, 228, 245, 257, 277, 320, 333, 350, 352, 438, 455], "ζ = 1": [44, 45, 51, 59, 65, 67, 75, 86, 112, 141, 150, 151, 156, 159, 177, 186, 191, 201, 206, 217, 228, 241, 265, 272, 311, 335, 350, 352, 442, 455]}, "(0, ζ, 0)": {"ζ = 0": [0, 0, 0, 56, 68, 72, 77, 90, 107, 142, 145, 158, 167, 179, 183, 186, 198, 199, 216, 223, 237, 250, 259, 277, 288, 328, 351, 380, 434, 452], "ζ = 1/2*": [58, 62, 71, 79, 80, 84, 98, 108, 124, 155, 159, 161, 168, 174, 197, 206, 209, 213, 218, 230, 233, 237, 255, 282, 283, 295, 361, 368, 422, 442], "ζ = 1": [44, 45, 51, 59, 65, 67, 75, 86, 112, 141, 150, 151, 156, 159, 177, 186, 191, 201, 206, 217, 228, 241, 265, 272, 311, 335, 350, 352, 442, 455]}, "(0, 0, ζ)": {"ζ = 0": [0, 0, 0, 56, 68, 77, 79, 90, 107, 143, 145, 156, 158, 180, 182, 186, 190, 199, 205, 223, 223, 244, 267, 277, 328, 328, 350, 351, 434, 462], "ζ = 1/4*": [19, 23, 33, 56, 61, 78, 80, 86, 109, 136, 153, 153, 160, 175, 182, 186, 189, 195, 213, 221, 224, 242, 264, 280, 321, 337, 349, 352, 434, 463], "ζ = 1/2": [27, 42, 48, 54, 54, 72, 81, 82, 111, 132, 151, 160, 163, 163, 184, 185, 188, 194, 217, 221, 225, 240, 261, 282, 318, 341, 348, 352, 435, 464]}}, "density_of_states": {"bin_width_cm-1": 25, "percent_of_modes": [0, 3, 11, 11, 5, 3, 12, 8, 13, 7, 4, 5, 3, 1, 6, 0, 1, 4, 2]}, "mean_frequency_cm-1": 197, "mean_frequency_by_element_cm-1": {"Li": 340, "Ba": 85, "U": 101, "S": 205}, "debye_temperature_of_the_mean_frequency_K": 379, "widest_gap_cm-1": 42, "branch_groups": [{"branches": 9, "range_cm-1": [0, 124], "kinetic_energy_percent": {"Ba": 62, "U": 27, "S": 10}}, {"branches": 19, "range_cm-1": [132, 380], "kinetic_energy_percent": {"S": 73, "Li": 22}}, {"branches": 2, "range_cm-1": [422, 473], "kinetic_energy_percent": {"Li": 90}}], "zero_point_energy_meV_per_atom": 36.7, "vibrational_free_energy_meV_per_atom": {"50 K": 36, "100 K": 32, "200 K": 14, "298 K": -14, "600 K": -142, "1000 K": -370}, "vibrational_entropy_J_per_K_mol_atoms": {"50 K": 3.8, "100 K": 10.9, "200 K": 23.0, "298 K": 31.7, "600 K": 48.3, "1000 K": 60.9}, "isochoric_heat_capacity_J_per_K_mol_atoms": {"50 K": 6.7, "100 K": 14.0, "200 K": 20.6, "298 K": 22.7, "600 K": 24.4, "1000 K": 24.7}, "isochoric_specific_heat_at_298_K_J_per_g_K": 0.331, "mean_on_site_force_constant_N_per_m": {"Li": 50, "Ba": 69, "U": 201, "S": 87}, "rms_displacement_along_one_axis_at_298_K_Å": {"Li": 0.13, "Ba": 0.108, "U": 0.084, "S": 0.102}, "rms_displacement_along_one_axis_at_0_K_Å": {"Li": 0.09, "Ba": 0.041, "U": 0.031, "S": 0.055}, "rms_displacement_by_axis_at_298_K_Å": {"Li": {"a": 0.129, "b": 0.125, "c": 0.119}, "Ba": {"a": 0.109, "b": 0.092, "c": 0.13}, "U": {"a": 0.091, "b": 0.075, "c": 0.089}, "S": {"a": 0.106, "b": 0.097, "c": 0.106}}}, "ground_state": {"method": "r²SCAN", "program": "dft", "energy_above_hull_meV_per_atom": 0, "magnetic_order": "antiferromagnetic", "kind_of_order_is_decided_in_this_method": false}, "notes_on_the_results": {"notes": ["The zone's boundary is listed only where a wave doubles the cell. The softest mode there has 49% of its kinetic energy on Ba, 34% on U and 16% on S, and moves the atoms mostly along a. Ba moves furthest.", "The forces are those of its calculated antiferromagnetic order at 0 K.", "The remaining notes are on the crystal's structure and ground state.", "The magnetic order is undecided, since the lowest states are too close to rank with confidence."]}, "run_times": {"this_property": ["r²SCAN single point, 80 runs (spin-polarised): from 60 s (20 atoms, 120 k-points) to 42 min (40 atoms, 60 k-points) on 16 vCPUs, summing to 18 h.", "r²SCAN single point, 10 runs (40 atoms, 60 k-points, spin-polarised): 29 to 51 min each on 32 vCPUs (Intel Xeon), summing to 6.0 h.", "r²SCAN single point, with its SCF unconverged, 10 runs (40 atoms, 60 k-points, spin-polarised): 31 min to 2.2 h each on 16 vCPUs, summing to 10 h.", "PBEsol+U single point, 4 runs (20 atoms, spin-polarised): from 14 s (18 k-points, light settings) to 2.4 min (24 k-points) on 4 vCPUs (Intel Xeon), summing to 3.7 min.", "PBEsol+U search for the lowest filling of the orbitals, 2 runs (20 atoms, spin-polarised, light settings): 21 s (8 k-points) and 6.6 min (12 k-points) on 4 vCPUs (Intel Xeon).", "PBEsol+U relaxation, 3 runs (20 atoms, spin-polarised): from 67 s (108 k-points, 2 steps) to 1.9 min (24 k-points, 6 steps) on 16 vCPUs, summing to 4.4 min.", "PBEsol+U single point with band energies, 2 runs (20 atoms, 108 k-points, spin-polarised): 25 s (bands at 78 k-points) and 46 s (bands at 30 k-points) on 16 vCPUs.", "PBEsol+U DFPT permittivity and Born charges with their ground state (20 atoms, 40 k-points, 384-point k-mesh for the field's response in a reduced basis, spin-polarised): 12 min on 32 vCPUs (Intel Xeon).", "phonopy, phonon spectrum and thermal properties from given force constants (10 atoms): 4 s on 4 vCPUs (AMD EPYC).", "phonopy, phonon density of states from given force constants (10 atoms): 3 s on 4 vCPUs (AMD EPYC).", "phonopy, phonon dispersion from given force constants (10 atoms): 2 s on 4 vCPUs (AMD EPYC).", "Together these used 659 vCPU-hours."]}}